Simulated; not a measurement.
{"material": "I-42m Cu₂CdGeTe₄(001) on R-3m KLaO₂(0001)", "family": "junctions of semiconductors and insulators", "design": {"substrate": "KLaO2", "film": "Cu2CdGeTe4", "fit": 1}, "method": "One abrupt interface between two stoichiometric slabs in vacuum, at 0 K, with the film strained to the substrate. Indices are on the axes of each space group's standard setting. Each crystal was relaxed beforehand in r²SCAN+rVV10 in VASP. The learned potential PET-MAD ranked its faces and endings, and with D3 chose the arrangement, and but for magnetic metals and some other magnets set the film's thinning and inner displacements and each slab's far face, which DFT holds as they are. r²SCAN+rVV10 in our DFT code (PAW, 480 eV, dipole correction) relaxed up to 6 Å on each side of the interface, and the same atoms of each slab alone, for up to three pairs of endings. The values are those of the pair with the highest work of separation less the cost of its two cuts, which is the potential's less what the bare slabs gain in DFT. Band edges are those of the unstrained bulk crystals in HSE06, plus any spin–orbit shift from r²SCAN in VASP, lined up by the atoms' potentials in each slab's middle, and followed to the interface along any field there.", "check_against_measurements": {"summary": "The valence offsets were compared with published measurements on 103 pairs, whatever face was measured, and the conduction offsets on 40, many of them derived from measured gaps. They were 0.91 and 0.93 eV off (root mean square). Half of the valence offsets were within 0.38 eV, but 19 missed by over 1 eV, and the worst by 3.9 eV. Sorted afterwards, those with a face that is said to be made neutral by a partly filled plane, or with a warning of a field, did no better than predicting no change, and those with a gap of over 6 eV were about 1.2 eV off. The work and the dipole are unchecked. About a fifth of the library was added after this comparison: most of its magnets, ordered alloys and semimetals, every crystal of over 24 atoms, and those with Pr, Nd or a noble gas.", "properties": {"valence offset": {"bar": "missed, with a mean error in a change of 0.92 eV, against a bar of 0.35 and 1.76 for predicting no change", "least_change_taken_as_resolved": "0.95 eV"}, "conduction offset": {"bar": "missed, with a mean error in a change of 0.70 eV, against a bar of 0.35 and 1.42 for predicting no change", "least_change_taken_as_resolved": "0.95 eV"}}}, "warnings": ["Spin–orbit coupling may close or invert Cu₂CdGeTe₄'s gap, which these edges don't allow for, so they may be out by a few tenths of an eV.", "Nothing tests how far the two crystals would react in time, or whether this interface could be grown. Other faces, endings or oxygen contents can give very different values."], "caution": "Some of these results are doubtful; see the notes after them.", "substrate": {"formula": "KLaO2", "space_group": "R-3m", "lattice_lengths_A": [3.703, 3.703, 18.497], "face": "(0001)", "cells_in_the_ending": 2, "outer_planes_before_relaxing": "K, O₂ at 1.9 Å", "on_the_relaxed_bare_face": "each element's outermost atom lies at a depth of 0.0 Å for K, 1.5 Å for O and 2.7 Å for La", "hse06_gap_eV": 5.13, "r2scan_rvv10_gap_without_spin_orbit_coupling_eV": 4.18, "spin_orbit_coupling_included": true, "bare_ionisation_energy_eV": 2.53, "bare_electron_affinity_eV": -2.6}, "film": {"formula": "Cu2CdGeTe4", "space_group": "I-42m", "lattice_lengths_A": [6.153, 6.153, 11.938], "face": "(001)", "cells_in_the_ending": 1, "outer_planes_before_relaxing": "Cu, Te₂ at 1.3 Å, CdGe at 3.0 Å (the cut goes through a plane of Cu₂, and leaves it partly filled, with Cu)", "on_the_relaxed_bare_face": "each element's outermost atom lies at a depth of 0.0 Å for Te, 0.0 Å for Cu, 1.6 Å for Cd and 1.7 Å for Ge", "note": "The lattice lengths are the unstrained crystal's, and the bare levels the strained film's.", "hse06_gap_eV": 0.53, "r2scan_rvv10_gap_without_spin_orbit_coupling_eV": 0.16, "spin_orbit_coupling_included": true, "bare_ionisation_energy_eV": 4.89, "bare_electron_affinity_eV": 4.37}, "fit": "3 cells of Cu₂CdGeTe₄(001) on 10 of KLaO₂(0001), with [010] along [1-100], in 118.8 Å² and 216 atoms; the film is strained by +4.2% and +0.3% in the plane and −3.1% along its normal", "values": {"valence_offset_eV": 0.17, "conduction_offset_eV": -4.43, "work_of_separation_J_per_m2": 0.28, "shortest_distance_across_A": 3.46, "interface_dipole_eV": 2.54, "alignment": "straddling (type I), with the lower conduction edge in Cu₂CdGeTe₄ and the higher valence edge in Cu₂CdGeTe₄"}, "standard_errors": {"valence_offset_eV": 0.2, "conduction_offset_eV": 0.2, "interface_dipole_eV": 0.2}, "definitions": {"valence_offset_eV": "The film's valence edge less the substrate's.", "conduction_offset_eV": "The film's conduction edge less the substrate's.", "work_of_separation_J_per_m2": "The energy to part the interface into two relaxed slabs, with the film still strained.", "shortest_distance_across_A": "The shortest distance between an atom of the substrate and one of the film.", "interface_dipole_eV": "How far joining raises the film's levels against the substrate's, from where a common vacuum level puts them.", "standard_errors": "Rough allowances for tied endings, a field in a slab, charge in r²SCAN's bands or a semimetal's gap on the k-mesh. They aren't statistical, and leave out the method's own error."}, "search": ["the learned potential PET-MAD, with D3's dispersion, relaxed 32 placings, and has a work of separation of 0.60 J/m² for this one", "KLaO₂(0001) is made neutral by a partly filled outer plane, and ends, before relaxing and in 2 cells of its face, in K, O₂ at 1.9 Å", "Cu₂CdGeTe₄ ends, before relaxing and in one cell of its face, in Cu, Te₂ at 1.3 Å, CdGe at 3.0 Å (the cut goes through a plane of Cu₂, and leaves it partly filled, with Cu)"], "other_endings": [], "bonding": "shortest distance across 3.46 Å (Te–K, the film's atom first); contacts within 1.17 times their covalent radii and 0.7 Å of both atoms' shortest: Te–K 6.7 per nm² at 3.46–3.90 Å", "structure": {"cell_A": [[-5.555, -3.207, 0.0], [9.258, -16.036, 0.0], [0.0, 0.0, 56.0]], "symbols": "K O O La La O O K K O O La La O O K K O O La La O O K K O O La La O O K K O O La La O O K K O O La La O O K K O O La La O O K K O O La La O O K K O O La La O O K K O O La La O O K K O O La La O O K K O O La La O O K K O O La La O O K K O O La La O O K K O O La La O O K Cu Te Te Cd Ge Te Te Cu Cu Te Te Cd Ge Te Te Cu Cu Te Te Cd Ge Te Te Cu Cu Te Te Cd Ge Te Te Cu Cu Te Te Cd Ge Te Te Cu Cu Te Te Cd Ge Te Te Cu Cu Te Te Cd Ge Te Te Cu Cu Te Te Cd Ge Te Te Cu Cu Te Te Cd Ge Te Te Cu Cu Te Te Cd Ge Te Te Cu Cu Te Te Cd Ge Te Te Cu Cu Te Te Cd Ge Te Te Cu", "substrate_atoms": 120, "positions_from_the_learned_potential_A": [[3.54, -12.93, 7.2], [1.91, -13.86, 8.95], [3.59, -10.75, 8.76], [5.56, -11.75, 9.9], [1.84, -11.76, 10.14], [3.75, -12.8, 11.27], [5.49, -9.66, 11.19], [3.7, -10.69, 13.1], [1.85, -13.9, 13.1], [1.85, -11.76, 14.98], [5.55, -11.76, 14.98], [-0.0, -12.83, 16.18], [3.7, -12.83, 16.18], [3.7, -10.69, 17.38], [1.85, -13.9, 17.38], [5.55, -11.76, 19.26], [1.85, -11.76, 19.26], [3.67, -12.85, 21.02], [0.06, -12.79, 21.1], [1.84, -13.9, 22.43], [3.72, -10.68, 22.18], [5.49, -11.79, 23.34], [1.97, -11.7, 23.51], [3.88, -12.72, 25.23], [1.69, -9.72, 7.2], [0.06, -10.66, 8.95], [1.74, -7.55, 8.76], [3.71, -8.55, 9.9], [-0.02, -8.56, 10.14], [1.89, -9.6, 11.27], [3.64, -6.45, 11.19], [1.85, -7.48, 13.1], [-0.0, -10.69, 13.1], [-0.0, -8.55, 14.98], [3.7, -8.55, 14.98], [-1.85, -9.62, 16.18], [1.85, -9.62, 16.18], [1.85, -7.48, 17.38], [0.0, -10.69, 17.38], [3.7, -8.55, 19.26], [-0.0, -8.55, 19.26], [1.82, -9.64, 21.02], [-1.8, -9.58, 21.1], [0.0, -10.69, 22.45], [1.86, -7.47, 22.22], [3.66, -8.58, 23.33], [0.1, -8.5, 23.5], [2.17, -9.53, 25.24], [-0.17, -6.51, 7.2], [-1.79, -7.45, 8.95], [-0.11, -4.34, 8.76], [1.86, -5.34, 9.9], [-1.87, -5.35, 10.14], [0.04, -6.39, 11.27], [1.79, -3.24, 11.19], [-0.0, -4.28, 13.1], [-1.85, -7.48, 13.1], [-1.85, -5.35, 14.98], [1.85, -5.35, 14.98], [-3.7, -6.41, 16.18], [-0.0, -6.41, 16.18], [0.0, -4.28, 17.38], [-1.85, -7.48, 17.38], [1.85, -5.35, 19.26], [-1.85, -5.35, 19.26], [-0.04, -6.44, 21.02], [-3.64, -6.38, 21.1], [-1.87, -7.49, 22.4], [0.01, -4.27, 22.22], [1.78, -5.39, 23.34], [-1.75, -5.29, 23.51], [-0.03, -6.46, 25.25], [-2.02, -3.3, 7.2], [-3.65, -4.24, 8.95], [7.29, -17.17, 8.76], [0.0, -2.13, 9.9], [5.54, -18.18, 10.14], [-1.81, -3.18, 11.27], [-0.06, -0.04, 11.19], [-1.85, -1.07, 13.1], [-3.7, -4.28, 13.1], [-3.7, -2.14, 14.98], [-0.0, -2.14, 14.98], [3.7, -19.24, 16.18], [-1.85, -3.21, 16.18], [-1.85, -1.07, 17.38], [-3.7, -4.28, 17.38], [-0.0, -2.14, 19.26], [-3.7, -2.14, 19.26], [-1.88, -3.22, 21.03], [3.76, -19.19, 21.1], [-3.7, -4.27, 22.45], [7.41, -17.09, 22.2], [-0.04, -2.15, 23.32], [5.66, -18.1, 23.52], [-1.55, -2.96, 25.24], [5.39, -16.13, 7.2], [3.76, -17.07, 8.95], [5.44, -13.96, 8.76], [7.41, -14.96, 9.9], [3.69, -14.97, 10.14], [5.6, -16.01, 11.27], [7.35, -12.86, 11.19], [5.55, -13.9, 13.1], [3.7, -17.1, 13.1], [3.7, -14.97, 14.98], [7.41, -14.97, 14.98], [1.85, -16.04, 16.18], [5.55, -16.04, 16.18], [5.55, -13.9, 17.38], [3.7, -17.1, 17.38], [7.41, -14.97, 19.26], [3.7, -14.97, 19.26], [5.52, -16.05, 21.02], [1.91, -16.0, 21.1], [3.69, -17.11, 22.42], [5.56, -13.89, 22.21], [7.34, -15.0, 23.34], [3.79, -14.91, 23.5], [5.58, -15.97, 25.24], [3.93, -12.72, 48.77], [3.23, -7.78, 48.8], [1.54, -12.31, 48.8], [2.37, -10.04, 47.24], [1.14, -14.32, 47.15], [0.1, -9.48, 45.57], [4.65, -10.6, 45.56], [-0.4, -11.64, 44.27], [3.91, -12.72, 44.31], [1.8, -12.06, 43.0], [2.94, -8.03, 43.01], [1.15, -14.33, 41.4], [2.38, -10.05, 41.4], [4.41, -10.55, 39.79], [0.35, -9.53, 39.79], [3.92, -12.71, 38.49], [-0.41, -11.65, 38.52], [3.03, -7.78, 37.22], [1.71, -12.31, 37.22], [2.38, -10.05, 35.61], [1.14, -14.32, 35.61], [0.09, -9.49, 34.01], [4.68, -10.6, 34.0], [-0.4, -11.64, 32.7], [3.91, -12.72, 32.74], [1.78, -12.08, 31.4], [2.95, -8.03, 31.44], [1.14, -14.32, 29.75], [2.35, -10.04, 29.81], [4.35, -10.66, 28.11], [0.34, -9.28, 28.18], [-0.47, -11.56, 28.03], [0.84, -7.38, 48.77], [0.14, -2.44, 48.8], [-1.55, -6.97, 48.8], [-0.71, -4.7, 47.24], [-1.95, -8.98, 47.15], [-2.99, -4.13, 45.57], [1.57, -5.26, 45.56], [-3.49, -6.3, 44.27], [0.83, -7.37, 44.31], [-1.29, -6.71, 43.0], [-0.14, -2.69, 43.01], [-1.94, -8.98, 41.4], [-0.71, -4.7, 41.4], [1.32, -5.21, 39.79], [-2.73, -4.19, 39.79], [0.83, -7.37, 38.49], [-3.49, -6.3, 38.52], [-0.05, -2.43, 37.22], [-1.38, -6.96, 37.22], [-0.71, -4.7, 35.61], [-1.94, -8.98, 35.61], [-3.0, -4.14, 34.01], [1.59, -5.26, 34.0], [-3.49, -6.3, 32.7], [0.83, -7.37, 32.74], [-1.3, -6.74, 31.46], [-0.13, -2.66, 31.46], [-1.97, -8.99, 29.85], [-0.71, -4.7, 29.9], [1.26, -5.34, 28.23], [-2.69, -4.01, 28.25], [-3.51, -6.27, 28.16], [-2.25, -2.03, 48.77], [6.32, -13.13, 48.8], [4.62, -17.66, 48.8], [5.46, -15.39, 47.24], [-5.03, -3.63, 47.15], [3.18, -14.82, 45.57], [7.74, -15.95, 45.56], [2.68, -16.99, 44.27], [-2.26, -2.03, 44.31], [4.89, -17.4, 43.0], [6.03, -13.38, 43.01], [-5.03, -3.63, 41.4], [5.47, -15.39, 41.4], [7.49, -15.9, 39.79], [3.44, -14.88, 39.79], [-2.26, -2.02, 38.49], [2.68, -16.99, 38.52], [6.12, -13.12, 37.22], [4.79, -17.66, 37.22], [5.47, -15.39, 35.61], [-5.03, -3.63, 35.61], [3.17, -14.83, 34.01], [7.76, -15.95, 34.0], [2.68, -16.99, 32.7], [-2.26, -2.03, 32.74], [4.88, -17.4, 31.44], [6.05, -13.34, 31.4], [-5.03, -3.62, 29.85], [5.49, -15.4, 29.82], [7.5, -16.11, 28.16], [3.5, -14.74, 28.13], [2.71, -17.03, 28.05]], "relaxed_positions_A": [[3.54, -12.93, 7.2], [1.91, -13.86, 8.95], [3.59, -10.75, 8.76], [5.56, -11.75, 9.9], [1.84, -11.76, 10.14], [3.75, -12.8, 11.27], [5.49, -9.66, 11.19], [3.7, -10.69, 13.1], [1.85, -13.9, 13.1], [1.85, -11.76, 14.98], [5.55, -11.76, 14.98], [0.0, -12.83, 16.18], [3.7, -12.83, 16.18], [3.7, -10.69, 17.38], [1.85, -13.9, 17.38], [5.55, -11.76, 19.26], [1.85, -11.76, 19.26], [3.65, -12.86, 21.07], [0.07, -12.79, 21.17], [1.84, -13.9, 22.47], [3.72, -10.69, 22.19], [5.47, -11.8, 23.38], [1.99, -11.68, 23.57], [3.87, -12.73, 25.19], [1.69, -9.72, 7.2], [0.06, -10.66, 8.95], [1.74, -7.55, 8.76], [3.71, -8.55, 9.9], [-0.02, -8.56, 10.14], [1.89, -9.6, 11.27], [3.64, -6.45, 11.19], [1.85, -7.48, 13.1], [0.0, -10.69, 13.1], [0.0, -8.55, 14.98], [3.7, -8.55, 14.98], [-1.85, -9.62, 16.18], [1.85, -9.62, 16.18], [1.85, -7.48, 17.38], [0.0, -10.69, 17.38], [3.7, -8.55, 19.26], [0.0, -8.55, 19.26], [1.8, -9.65, 21.07], [-1.79, -9.58, 21.17], [-0.0, -10.69, 22.49], [1.86, -7.48, 22.22], [3.64, -8.6, 23.37], [0.13, -8.49, 23.57], [2.11, -9.53, 25.2], [-0.17, -6.51, 7.2], [-1.79, -7.45, 8.95], [-0.11, -4.34, 8.76], [1.86, -5.34, 9.9], [-1.87, -5.35, 10.14], [0.04, -6.39, 11.27], [1.79, -3.24, 11.19], [0.0, -4.28, 13.1], [-1.85, -7.48, 13.1], [-1.85, -5.35, 14.98], [1.85, -5.35, 14.98], [-3.7, -6.41, 16.18], [0.0, -6.41, 16.18], [0.0, -4.28, 17.38], [-1.85, -7.48, 17.38], [1.85, -5.35, 19.26], [-1.85, -5.35, 19.26], [-0.05, -6.45, 21.08], [-3.63, -6.38, 21.17], [-1.87, -7.49, 22.46], [0.01, -4.27, 22.21], [1.76, -5.4, 23.39], [-1.73, -5.27, 23.57], [0.05, -6.4, 25.19], [-2.02, -3.3, 7.2], [-3.65, -4.24, 8.95], [7.29, -17.17, 8.76], [0.0, -2.13, 9.9], [5.54, -18.18, 10.14], [-1.81, -3.18, 11.27], [-0.06, -0.04, 11.19], [-1.85, -1.07, 13.1], [-3.7, -4.28, 13.1], [-3.7, -2.14, 14.98], [0.0, -2.14, 14.98], [3.7, -19.24, 16.18], [-1.85, -3.21, 16.18], [-1.85, -1.07, 17.38], [-3.7, -4.28, 17.38], [0.0, -2.14, 19.26], [-3.7, -2.14, 19.26], [-1.9, -3.23, 21.07], [3.77, -19.19, 21.17], [-3.7, -4.27, 22.49], [7.41, -17.09, 22.2], [-0.06, -2.17, 23.36], [5.69, -18.09, 23.57], [-1.6, -3.03, 25.19], [5.39, -16.13, 7.2], [3.76, -17.07, 8.95], [5.44, -13.96, 8.76], [7.41, -14.96, 9.9], [3.69, -14.97, 10.14], [5.6, -16.01, 11.27], [7.35, -12.86, 11.19], [5.55, -13.9, 13.1], [3.7, -17.1, 13.1], [3.7, -14.97, 14.98], [7.41, -14.97, 14.98], [1.85, -16.04, 16.18], [5.55, -16.04, 16.18], [5.55, -13.9, 17.38], [3.7, -17.1, 17.38], [7.41, -14.97, 19.26], [3.7, -14.97, 19.26], [5.5, -16.06, 21.07], [1.92, -16.0, 21.17], [3.69, -17.11, 22.47], [5.56, -13.89, 22.21], [7.32, -15.01, 23.38], [3.82, -14.89, 23.56], [5.64, -15.95, 25.2], [3.92, -12.72, 48.84], [3.23, -7.78, 48.87], [1.53, -12.31, 48.87], [2.37, -10.04, 47.31], [1.13, -14.32, 47.22], [0.09, -9.48, 45.64], [4.65, -10.6, 45.63], [-0.41, -11.64, 44.34], [3.91, -12.71, 44.38], [1.8, -12.05, 43.07], [2.94, -8.03, 43.08], [1.14, -14.32, 41.47], [2.37, -10.04, 41.47], [4.4, -10.55, 39.86], [0.35, -9.53, 39.86], [3.91, -12.71, 38.56], [-0.41, -11.64, 38.59], [3.03, -7.78, 37.29], [1.7, -12.31, 37.29], [2.38, -10.05, 35.68], [1.14, -14.32, 35.68], [0.08, -9.48, 34.08], [4.67, -10.6, 34.07], [-0.41, -11.64, 32.77], [3.91, -12.71, 32.81], [1.78, -12.08, 31.47], [2.95, -8.02, 31.51], [1.14, -14.32, 29.83], [2.35, -10.03, 29.86], [4.36, -10.67, 28.18], [0.34, -9.31, 28.24], [-0.43, -11.59, 28.08], [0.83, -7.37, 48.84], [0.14, -2.43, 48.87], [-1.56, -6.97, 48.87], [-0.72, -4.69, 47.31], [-1.95, -8.97, 47.22], [-2.99, -4.13, 45.64], [1.56, -5.26, 45.63], [-3.49, -6.3, 44.34], [0.82, -7.37, 44.38], [-1.29, -6.71, 43.07], [-0.15, -2.69, 43.08], [-1.94, -8.98, 41.47], [-0.71, -4.7, 41.47], [1.32, -5.21, 39.86], [-2.74, -4.18, 39.86], [0.83, -7.36, 38.56], [-3.5, -6.3, 38.59], [-0.06, -2.43, 37.29], [-1.38, -6.96, 37.29], [-0.71, -4.7, 35.68], [-1.95, -8.97, 35.68], [-3.0, -4.14, 34.08], [1.58, -5.25, 34.07], [-3.49, -6.3, 32.77], [0.82, -7.37, 32.81], [-1.3, -6.72, 31.52], [-0.13, -2.67, 31.53], [-1.96, -8.98, 29.91], [-0.71, -4.7, 29.93], [1.27, -5.35, 28.28], [-2.71, -4.02, 28.31], [-3.5, -6.29, 28.17], [-2.25, -2.03, 48.84], [6.31, -13.12, 48.87], [4.62, -17.66, 48.87], [5.46, -15.38, 47.31], [-5.04, -3.63, 47.22], [3.18, -14.82, 45.64], [7.73, -15.95, 45.63], [2.68, -16.99, 44.34], [-2.26, -2.02, 44.38], [4.88, -17.4, 43.07], [6.02, -13.38, 43.08], [-5.03, -3.63, 41.47], [5.46, -15.39, 41.47], [7.49, -15.9, 39.86], [3.44, -14.87, 39.86], [-2.26, -2.02, 38.56], [2.67, -16.99, 38.59], [6.12, -13.12, 37.29], [4.79, -17.65, 37.29], [5.46, -15.39, 35.68], [-5.03, -3.63, 35.68], [3.17, -14.83, 34.08], [7.76, -15.94, 34.07], [2.68, -16.99, 32.77], [-2.26, -2.02, 32.81], [4.87, -17.4, 31.51], [6.05, -13.35, 31.48], [-5.04, -3.62, 29.92], [5.48, -15.39, 29.86], [7.49, -16.11, 28.23], [3.48, -14.75, 28.19], [2.7, -17.03, 28.09]], "largest_force_eV_per_A": 0.015}, "notes_on_the_results": {"known_limit": "Our DFT code often warns that a k-mesh, which is shifted off Γ, lacks the crystal's symmetry. For 107 bulk crystals with that warning, the HSE06 gaps were within 0.1 eV of VASP's. Its effect on the slabs is untested. ", "warnings": ["Alone, the slab of KLaO₂ has states deep in its gap, as a face that isn't fully reconstructed does. Its bare levels, the dipole and the work may therefore be far from a real surface's, and so may the line-up where the crystals hardly bond.", "Cu₂CdGeTe₄'s bare levels, and so the dipole, are those of its partly filled plane, and may be far from a real surface's. So may the line-up, where the crystals hardly bond.", "In r²SCAN's narrower gaps the two crystals' bands overlap, so charge that passes between them may make the offsets too small.", "Alone, the slab of Cu₂CdGeTe₄ has rearranged, moving an atom of Cu by 1.3 Å, much as in the joined cell. Its bare levels are that slab's, and the work is measured against it."]}, "run_times": ["structure search with the learned potential PET-MAD and D3 (216 atoms): 474 s on 16 vCPUs (AMD EPYC).", "r²SCAN+rVV10 potentials and edges of a bulk crystal in our DFT code, 2 runs (4 to 8 atoms): 4 to 7 s each on 16 vCPUs (AMD EPYC).", "HSE06 band edges of a bulk crystal in our DFT code, 2 runs (4 to 8 atoms): 6 to 37 s each on 16 vCPUs (AMD EPYC).", "r²SCAN+rVV10 relaxation of a slab in our DFT code (216 atoms): 1,835 s on 60 vCPUs (AMD EPYC).", "r²SCAN+rVV10 single point of a slab in our DFT code (216 atoms): 995 s on 60 vCPUs (Intel Xeon).", "r²SCAN+rVV10 relaxation of a slab in our DFT code, 2 runs (96 to 120 atoms): 410 to 497 s each on 16 vCPUs (AMD EPYC, Intel Xeon).", "r²SCAN+rVV10 single point of a slab in our DFT code, 2 runs (96 to 120 atoms): 210 to 436 s each on 16 vCPUs (Intel Xeon)."]}